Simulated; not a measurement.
{"series": "Single impacts of Kr at 25 eV on monoclinic HfO₂(-111), along the normal, aimed at a point 0.1 Å from the highest atom of the first element in the host's formula", "what_changes": "the surface's ending or coverage, and with it the atoms at the aim", "about": "These values are gathered from the members' own records, and the series may have further members that aren't given here. A pair of members is compared in the methods that have both. The methods disagree on it if two put it in opposite orders, each by more than any stated margin, and it's otherwise too close to tell if one is within that margin. Signs are counted likewise. A percentage is null where the mean size is within the margin. Agreement between methods doesn't show that they're right.", "quantities": [{"quantity": "the share of its energy that the projectile takes away, in %", "methods_and_checks": ["Each value is from one trajectory of a neutral atom into a slab at rest, by Born–Oppenheimer dynamics in VASP in the functional that is named. It hasn't been checked against measurements. The periodic cells are small, which can change what leaves and the damage. Such cells were tested against much larger ones with Ar, on a learned potential. Where either cell lost an atom off its top, both lost as many in about 70%. The counts of broken bonds differed by 28% of their mean. Bonds are judged by distance."], "members": [{"member": "bare monoclinic HfO₂(-111)", "note": "In r²SCAN: The Kr is reflected, and keeps 5.41 eV (21.6% of its energy). Nothing else leaves within 625 fs. No bond is left broken or new. Its own record lists a doubt.", "r²SCAN": 21.6}, {"member": "fluorinated monoclinic HfO₂(-111), with 18.3 F per nm²", "note": "In r²SCAN: The Kr is reflected, and keeps 2.23 eV (8.9% of its energy). Nothing else leaves within 297 fs. Once relaxed, atoms of the slab that have moved by over 1 Å: 3 F (the deepest began 0.7 Å beneath the host's top), of which 1 took a like atom's place. The furthest move is 2.69 Å. Bonds between its remaining atoms that are broken: 5 Hf–F and 1 Hf–O. New ones: 4 Hf–F and 1 Hf–O (2.18 to 2.46 Å).", "r²SCAN": 8.9}]}, {"quantity": "the projectile's greatest depth beneath the top layer of Hf atoms, in Å", "methods_and_checks": ["Each value is from one trajectory of a neutral atom into a slab at rest, by Born–Oppenheimer dynamics in VASP in the functional that is named. It hasn't been checked against measurements. That layer's height is the one above which the slab at rest has about one such atom per 30 Å²."], "members": [{"member": "bare monoclinic HfO₂(-111)", "note": "Its highest Hf, which is bonded to 6 O, lies 0.3 Å above that layer, and its highest atom of any kind 1.2 Å. Its own record lists a doubt.", "r²SCAN": -1.86}, {"member": "fluorinated monoclinic HfO₂(-111), with 18.3 F per nm²", "note": "Its highest Hf, which is bonded to 3 O and 5 F, lies 0.3 Å above that layer, and its highest atom of any kind 2.1 Å.", "r²SCAN": -1.94}]}, {"quantity": "the greatest kinetic energy of any of the slab's atoms, in eV", "methods_and_checks": ["Each value is from one trajectory of a neutral atom into a slab at rest, by Born–Oppenheimer dynamics in VASP in the functional that is named. It hasn't been checked against measurements."], "members": [{"member": "bare monoclinic HfO₂(-111)", "note": "Its own record lists a doubt.", "r²SCAN": 14.47}, {"member": "fluorinated monoclinic HfO₂(-111), with 18.3 F per nm²", "r²SCAN": 10.07}]}, {"quantity": "the potential energy at the step with the greatest force on the projectile, in eV", "methods_and_checks": ["Single points in VASP on structures from one r²SCAN trajectory for each member, counted from the slab at rest and the projectile far away. All the methods share those structures, and what an impact leaves is partly chance, so their agreement doesn't make a jump between members a trend. No such energy has been checked against a measurement."], "members": [{"member": "bare monoclinic HfO₂(-111)", "note": "Its own record lists a doubt.", "r²SCAN": 18.14, "r²SCAN+rVV10": 17.93, "PBEsol": 17.37, "RPBE": 19.02}, {"member": "fluorinated monoclinic HfO₂(-111), with 18.3 F per nm²", "r²SCAN": 6.6, "r²SCAN+rVV10": 6.46, "PBEsol": 6.28, "RPBE": 7.07, "HSE06": 6.54}], "agreement": {"margin": 0.2, "all methods": {"on_each_member's_sign": {"agree": 2, "disagree": 0}, "on_each_pair's_order": {"agree": 1, "disagree": 0}}, "r²SCAN+rVV10 against r²SCAN": {"on_each_member's_sign": {"agree": 2, "disagree": 0}, "on_each_pair's_order": {"agree": 1, "disagree": 0}, "mean_difference": -0.175, "mean_absolute_difference_as_percent_of_the_mean_size": 1.4, "mean_absolute_difference_in_changes_between_members_as_percent_of_their_mean_size": 0.6}, "PBEsol against r²SCAN": {"on_each_member's_sign": {"agree": 2, "disagree": 0}, "on_each_pair's_order": {"agree": 1, "disagree": 0}, "mean_difference": -0.545, "mean_absolute_difference_as_percent_of_the_mean_size": 4.4, "mean_absolute_difference_in_changes_between_members_as_percent_of_their_mean_size": 3.9}, "RPBE against r²SCAN": {"on_each_member's_sign": {"agree": 2, "disagree": 0}, "on_each_pair's_order": {"agree": 1, "disagree": 0}, "mean_difference": 0.675, "mean_absolute_difference_as_percent_of_the_mean_size": 5.5, "mean_absolute_difference_in_changes_between_members_as_percent_of_their_mean_size": 3.6}}}]}